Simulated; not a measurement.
{"series": "Adsorption of the fluorocarbons on bare bixbyite Y₂O₃(111)", "what_changes": "the carbon frame", "about": "These values are gathered from the members' own records, and the series may have further members that aren't given here. A pair of members is compared in the methods that have both. The methods disagree on it if two put it in opposite orders, each by more than any stated margin, and it's otherwise too close to tell if one is within that margin. Signs are counted likewise. A percentage is null where the mean size is within the margin. Agreement between methods doesn't show that they're right.", "quantities": [{"quantity": "adsorption energy, in eV", "methods_and_checks": ["Plane-wave PAW DFT, with one adsorbate in a periodic slab's cell. A learned potential proposed the poses, r²SCAN+rVV10 relaxed the best, and the other functionals took its lowest structure, which they relaxed again on metals and left as it was elsewhere, so another form may be lower in them. Each value is for the lowest structure found in which the adsorbate stays whole, counted from the clean slab and the free adsorbate, and is negative for binding. A member that reacted in every start, or in effect in its lowest structure, is missing. Reactions weren't searched for and no barrier was calculated, so a member with no remark on a lower product may be only metastable too. Members can also differ in their cell, as each one's coverage shows, and unlike surfaces in their slab's thickness and in how fully they're ended."], "members": [{"member": "CF4", "note": "0.5 per nm²; F bonded to the surface's Y at 2.78 Å; its class is unchecked against measurements", "r²SCAN+rVV10": -0.42, "rev-vdW-DF2": -0.28, "RPBE-D3": -0.14, "HSE06-D3": -0.32, "ωB97M-V": -0.4}, {"member": "C4F6", "note": "0.5 per nm²; C bonded to the surface's O at 1.32 Å; the search also met a lower product of a reaction, at -6.63 eV in r²SCAN+rVV10; its class is unchecked against measurements", "r²SCAN+rVV10": -2.97, "rev-vdW-DF2": -2.51, "RPBE-D3": -2.05, "HSE06-D3": -2.86, "ωB97M-V": -3.15}, {"member": "C4F8", "note": "0.5 per nm²; F bonded to the surface's Y at 2.74 Å; its class is unchecked against measurements", "r²SCAN+rVV10": -0.7, "rev-vdW-DF2": -0.49, "RPBE-D3": -0.33, "HSE06-D3": -0.6, "ωB97M-V": -0.69}], "agreement": {"margin": 0.05, "all methods": {"on_each_member's_sign": {"agree": 3, "disagree": 0}, "on_each_pair's_order": {"agree": 3, "disagree": 0}}, "rev-vdW-DF2 against r²SCAN+rVV10": {"on_each_member's_sign": {"agree": 3, "disagree": 0}, "on_each_pair's_order": {"agree": 3, "disagree": 0}, "mean_difference": 0.27, "mean_absolute_difference_as_percent_of_the_mean_size": 19.8, "mean_absolute_difference_in_changes_between_members_as_percent_of_their_mean_size": 12.5}, "RPBE-D3 against r²SCAN+rVV10": {"on_each_member's_sign": {"agree": 3, "disagree": 0}, "on_each_pair's_order": {"agree": 3, "disagree": 0}, "mean_difference": 0.523, "mean_absolute_difference_as_percent_of_the_mean_size": 38.4, "mean_absolute_difference_in_changes_between_members_as_percent_of_their_mean_size": 25.1}, "HSE06-D3 against r²SCAN+rVV10": {"on_each_member's_sign": {"agree": 3, "disagree": 0}, "on_each_pair's_order": {"agree": 3, "disagree": 0}, "mean_difference": 0.103, "mean_absolute_difference_as_percent_of_the_mean_size": 7.6, "mean_absolute_difference_in_changes_between_members_as_percent_of_their_mean_size": 0.4}, "ωB97M-V against r²SCAN+rVV10": {"on_each_member's_sign": {"agree": 3, "disagree": 0}, "on_each_pair's_order": {"agree": 3, "disagree": 0}, "mean_difference": -0.05, "mean_absolute_difference_as_percent_of_the_mean_size": 5.1, "mean_absolute_difference_in_changes_between_members_as_percent_of_their_mean_size": 7.8}}}]}